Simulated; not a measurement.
{"material": "Fm-3m Au(100) on P2₁/m Bi₂In₄S₉(100)", "family": "metals on semiconductors and insulators", "design": {"substrate": "Bi2In4S9", "film": "Au", "fit": 1}, "method": "One abrupt interface between two stoichiometric slabs in vacuum, at 0 K, with the film strained to the substrate. Indices are on the axes of each space group's standard setting. Each crystal was relaxed beforehand in r²SCAN+rVV10 in VASP. The learned potential PET-MAD ranked its faces and endings, and with D3 chose the arrangement, and but for magnetic metals and some other magnets set the film's thinning and inner displacements and each slab's far face, which DFT holds as they are. r²SCAN+rVV10 in our DFT code (PAW, 480 eV, dipole correction) relaxed up to 6 Å on each side of the interface, and the same atoms of each slab alone, for up to three pairs of endings. The values are those of the pair with the highest work of separation less the cost of its two cuts, which is the potential's less what the bare slabs gain in DFT. Band edges are those of the unstrained bulk crystals in HSE06, plus any spin–orbit shift, lined up by the atoms' potentials in each slab's middle, and followed to the interface along any field there. The spin–orbit shifts of Bi₂In₄S₉ are HSE06's own, on that build. They're how far the whole zone's edges move, against the mean potential, when the coupling is turned on.", "check_against_measurements": {"summary": "The barriers were compared with published measurements on 249 pairs, whatever face was measured and with a pair's two barriers related by its measured gap, and were 0.45 eV off for electrons and 0.53 for holes (root mean square), with the largest misses on wide gaps. Their differences between two substrates under one metal beat predicting none, though for electrons only narrowly without the gaps of over 5 eV, but those between two metals on one substrate didn't: they were 0.44 eV off against 0.38, though 70% of those measured at 0.2 eV or more had the right sign. The works were compared with those of 62 pairs, mostly from liquid drops on ceramics or glass and then raised by 28% (the median by which the solid metals' calculated surface energies exceed their liquids' measured surface tensions), and were 0.76 J/m² too high on average, most of all on nitrides, SiC and diamond, and their differences were worse than predicting none (1.04 against 0.54 J/m²). The dipole is unchecked. Where two metals' barriers were calculated to differ by 0.65 eV or more, the measured difference was typically a third of that, so a ranking of metals is the calculation's, and may not hold in real contacts. The 25 electron barriers that were calculated at 0.6 eV or less, with 1.5 eV or more for holes, were 0.5 eV too low on average. About a fifth of the library was added after this comparison: most of its magnets, ordered alloys and semimetals, every crystal of over 24 atoms, and those with Pr, Nd or a noble gas. Eleven electron barriers with those metals, seven of them Cr's, were then 0.77 eV off, or 0.43 without Cr on BN, which was 2.2 eV too low. Three more were stopped unfinished.", "properties": {"electron barrier": {"bar": "missed, with an error in a change of substrate of 0.63 eV, against a bar of 0.40 and 1.31 for predicting no change", "least_change_taken_as_resolved": "0.65 eV"}, "hole barrier": {"bar": "missed, with an error in a change of substrate of 0.80 eV, against a bar of 0.40 and 1.71 for predicting no change", "least_change_taken_as_resolved": "0.8 eV"}}, "failed": {"a barrier's change between two metals on one substrate": "an error of 0.44 eV, against a bar of 0.40 and 0.38 for predicting no change", "work of separation": "an error in a change of 1.04 J/m², against a bar of 0.45 and 0.54 for predicting no change"}}, "known_limit": "Against measurements of liquid metals on crystals with a gap, this method's works of separation did worse than predicting no change. They are those of ideal, clean faces, and can be many times the measured ones, above all on diamond, SiC and nitrides.", "warnings": ["Only those faces of Bi₂In₄S₉ that have small cells were tried, so it may have one of lower energy.", "Nothing tests how far the two crystals would react in time, or whether this interface could be grown. Other faces, endings or oxygen contents can give very different values."], "caution": "Some of these results are doubtful; see the notes after them.", "substrate": {"formula": "Bi2In4S9", "space_group": "P2_1/m", "lattice_lengths_A": [11.127, 3.925, 16.244], "face": "(100)", "cells_in_the_ending": 1, "outer_planes_before_relaxing": "S₂, In₂ at 1.4 Å, S at 2.4 Å, S at 2.9 Å (the cut goes through a plane of S₃, and leaves it partly filled, with S₂)", "on_the_relaxed_bare_face": "each element's outermost atom lies at a depth of 0.0 Å for S, 0.9 Å for In and 5.3 Å for Bi", "hse06_gap_eV": 2.17, "r2scan_rvv10_gap_without_spin_orbit_coupling_eV": 2.06, "spin_orbit_coupling_included": true, "bare_ionisation_energy_eV": 7.44, "bare_electron_affinity_eV": 5.26}, "film": {"formula": "Au", "space_group": "Fm-3m", "lattice_lengths_A": [4.112, 4.112, 4.112], "face": "(100)", "cells_in_the_ending": 1, "outer_planes_before_relaxing": "Au, Au at 2.1 Å", "note": "The lattice lengths are the unstrained crystal's, and the bare levels the strained film's.", "bare_work_function_eV": 5.16}, "fit": "8 cells of Au(100) on 1 of Bi₂In₄S₉(100), with [001] along [010], in 63.8 Å² and 108 atoms; the film is strained by −1.2% and −4.5% in the plane and +4.4% along its normal", "values": {"electron_barrier_eV": 0.35, "hole_barrier_eV": 1.83, "work_of_separation_J_per_m2": 0.61, "shortest_distance_across_A": 2.39, "interface_dipole_eV": -0.45}, "standard_errors": {}, "definitions": {"electron_barrier_eV": "The substrate's conduction edge less the Fermi level.", "hole_barrier_eV": "The Fermi level less the substrate's valence edge.", "work_of_separation_J_per_m2": "The energy to part the interface into two relaxed slabs, with the film still strained.", "shortest_distance_across_A": "The shortest distance between an atom of the substrate and one of the film.", "interface_dipole_eV": "How far joining raises the film's levels against the substrate's, from where a common vacuum level puts them."}, "search": ["the learned potential PET-MAD, with D3's dispersion, relaxed 32 placings, and has a work of separation of 0.53 J/m² for this one", "Bi₂In₄S₉ ends, before relaxing and in one cell of its face, in S₂, In₂ at 1.4 Å, S at 2.4 Å, S at 2.9 Å (the cut goes through a plane of S₃, and leaves it partly filled, with S₂)"], "other_endings": [], "bonding": "shortest distance across 2.39 Å (Au–S, the film's atom first); contacts within 1.17 times their covalent radii and 0.7 Å of both atoms' shortest: Au–S 3.1 per nm² at 2.39–2.40 Å, Au–In 3.1 per nm² at 2.71–2.91 Å", "structure": {"cell_A": [[3.925, 0.0, 0.0], [0.0, 16.244, 0.0], [0.0, 0.0, 50.4]], "symbols": "S S In In S S S In S In Bi Bi S S S S S S Bi Bi In S In S S S S S In In In In S S S S S In S In Bi Bi S S S S S S Bi Bi In S In S S S In In S S Au Au Au Au Au Au Au Au Au Au Au Au Au Au Au Au Au Au Au Au Au Au Au Au Au Au Au Au Au Au Au Au Au Au Au Au Au Au Au Au Au Au Au Au Au Au Au Au", "substrate_atoms": 60, "positions_from_the_learned_potential_A": [[0.95, 9.26, 7.3], [2.93, 5.55, 6.96], [0.97, 4.95, 8.37], [2.91, 7.96, 7.94], [0.97, 2.6, 9.08], [0.97, 6.98, 9.81], [2.94, 15.95, 10.69], [2.93, 2.28, 10.71], [2.95, 4.43, 12.05], [0.99, 6.02, 12.13], [0.98, 10.2, 12.24], [0.98, 15.54, 12.5], [2.95, 7.96, 12.63], [2.94, 11.99, 12.58], [0.98, 1.85, 12.71], [2.94, 16.07, 14.68], [0.98, 5.82, 14.76], [0.98, 9.95, 14.81], [2.94, 2.41, 14.86], [2.94, 7.59, 15.2], [2.94, 11.81, 15.25], [0.98, 13.41, 15.36], [0.98, 15.57, 16.65], [0.98, 1.92, 16.67], [2.94, 11.23, 17.77], [0.98, 7.91, 17.82], [2.94, 4.73, 17.85], [2.94, 15.4, 18.29], [0.98, 3.85, 19.08], [0.98, 10.1, 19.16], [2.94, 6.98, 19.32], [2.94, 13.23, 19.4], [0.98, 1.67, 20.2], [0.98, 12.35, 20.63], [2.94, 9.16, 20.66], [0.98, 5.84, 20.72], [2.94, 15.15, 21.81], [2.94, 1.51, 21.84], [2.94, 3.66, 23.12], [0.98, 5.27, 23.23], [0.98, 9.49, 23.28], [0.98, 14.67, 23.62], [2.94, 7.13, 23.67], [2.94, 11.26, 23.73], [0.98, 1.01, 23.8], [2.94, 15.23, 25.82], [0.97, 5.04, 25.92], [0.99, 9.09, 25.85], [2.94, 1.61, 25.92], [2.92, 6.8, 26.27], [3.02, 10.91, 26.31], [1.05, 12.47, 27.04], [0.96, 15.03, 27.77], [0.97, 1.34, 27.75], [2.68, 9.85, 28.64], [2.91, 14.69, 29.41], [3.86, 8.21, 30.14], [2.77, 12.21, 29.47], [0.85, 11.82, 30.99], [1.86, 6.62, 29.86], [0.19, 6.88, 43.44], [2.15, 6.88, 41.28], [0.19, 6.89, 39.12], [2.15, 6.87, 36.94], [0.19, 6.86, 34.72], [2.16, 6.74, 32.43], [0.19, 10.94, 43.44], [2.15, 10.94, 41.28], [0.19, 10.95, 39.12], [2.14, 10.94, 36.99], [0.18, 10.94, 34.89], [2.21, 10.86, 32.86], [2.15, 8.91, 43.44], [0.19, 8.91, 41.28], [2.16, 8.92, 39.12], [0.19, 8.89, 36.99], [2.15, 8.85, 34.84], [0.21, 8.85, 32.69], [0.19, 15.0, 43.44], [2.15, 15.0, 41.28], [0.19, 15.01, 39.12], [2.16, 15.04, 36.98], [0.19, 15.07, 34.81], [2.17, 15.25, 32.57], [2.15, 12.97, 43.44], [0.19, 12.97, 41.28], [2.16, 12.98, 39.12], [0.2, 13.0, 36.98], [2.17, 13.02, 34.85], [0.19, 13.28, 32.76], [0.19, 2.82, 43.44], [2.15, 2.82, 41.28], [0.19, 2.83, 39.12], [2.16, 2.85, 36.96], [0.19, 2.87, 34.82], [2.16, 2.83, 32.62], [2.15, 0.79, 43.44], [0.19, 0.79, 41.28], [2.16, 0.8, 39.12], [0.19, 0.82, 36.96], [2.16, 0.85, 34.82], [0.2, 0.92, 32.61], [2.15, 4.85, 43.44], [0.19, 4.85, 41.28], [2.16, 4.86, 39.12], [0.19, 4.87, 36.95], [2.16, 4.89, 34.75], [0.2, 4.76, 32.59]], "relaxed_positions_A": [[0.95, 9.26, 7.3], [2.93, 5.55, 6.96], [0.97, 4.95, 8.37], [2.91, 7.96, 7.94], [0.97, 2.6, 9.08], [0.97, 6.98, 9.81], [2.94, 15.95, 10.69], [2.93, 2.28, 10.71], [2.95, 4.43, 12.05], [0.99, 6.02, 12.13], [0.98, 10.2, 12.24], [0.98, 15.54, 12.5], [2.95, 7.96, 12.63], [2.94, 11.99, 12.58], [0.98, 1.85, 12.71], [2.94, 16.07, 14.68], [0.98, 5.82, 14.76], [0.98, 9.95, 14.81], [2.94, 2.41, 14.86], [2.94, 7.59, 15.2], [2.94, 11.81, 15.25], [0.98, 13.41, 15.36], [0.98, 15.57, 16.65], [0.98, 1.92, 16.67], [2.94, 11.23, 17.77], [0.98, 7.91, 17.82], [2.94, 4.73, 17.85], [2.94, 15.4, 18.29], [0.98, 3.85, 19.08], [0.98, 10.1, 19.16], [2.94, 6.98, 19.32], [2.94, 13.23, 19.4], [0.98, 1.67, 20.2], [0.98, 12.35, 20.63], [2.94, 9.16, 20.66], [0.98, 5.84, 20.72], [2.94, 15.15, 21.81], [2.94, 1.51, 21.84], [2.94, 3.66, 23.12], [0.98, 5.27, 23.23], [0.98, 9.49, 23.28], [0.98, 14.67, 23.62], [2.94, 7.13, 23.67], [2.94, 11.26, 23.73], [0.98, 1.01, 23.8], [2.95, 15.24, 25.8], [0.94, 4.95, 25.86], [0.96, 9.06, 25.86], [2.97, 1.62, 25.95], [2.81, 6.71, 26.36], [2.89, 10.81, 26.35], [0.92, 12.44, 27.01], [1.12, 15.0, 27.77], [1.01, 1.32, 27.77], [2.7, 9.92, 28.78], [3.1, 14.64, 29.36], [3.49, 7.8, 30.07], [3.48, 12.14, 29.44], [1.4, 12.18, 31.09], [1.52, 6.56, 29.06], [0.21, 6.93, 43.45], [2.17, 6.93, 41.29], [0.21, 6.94, 39.13], [2.18, 6.96, 36.96], [0.24, 6.94, 34.81], [2.19, 6.77, 32.46], [0.21, 10.99, 43.45], [2.17, 10.99, 41.29], [0.21, 11.0, 39.13], [2.18, 11.0, 36.97], [0.21, 10.98, 34.79], [2.18, 10.64, 32.74], [2.17, 8.96, 43.45], [0.21, 8.96, 41.29], [2.18, 8.97, 39.13], [0.22, 8.98, 36.98], [2.19, 8.93, 34.84], [0.22, 8.7, 32.53], [0.21, 15.05, 43.45], [2.17, 15.05, 41.29], [0.21, 15.06, 39.13], [2.17, 15.04, 37.0], [0.2, 15.11, 34.91], [2.2, 15.34, 32.7], [2.17, 13.02, 43.45], [0.21, 13.02, 41.29], [2.18, 13.03, 39.13], [0.22, 13.0, 36.96], [2.2, 13.01, 34.81], [0.2, 13.37, 32.79], [0.21, 2.87, 43.45], [2.17, 2.87, 41.29], [0.21, 2.88, 39.13], [2.18, 2.91, 36.98], [0.22, 2.94, 34.87], [2.19, 2.94, 32.71], [2.17, 0.84, 43.45], [0.21, 0.84, 41.29], [2.18, 0.85, 39.13], [0.21, 0.86, 36.99], [2.17, 0.9, 34.88], [0.24, 1.01, 32.7], [2.17, 4.9, 43.45], [0.21, 4.9, 41.29], [2.18, 4.91, 39.13], [0.22, 4.93, 36.99], [2.19, 4.96, 34.8], [0.23, 4.87, 32.65]], "largest_force_eV_per_A": 0.057}, "notes_on_the_results": {"warnings": ["Bi₂In₄S₉'s bare levels, and so the dipole, are those of its partly filled plane, and may be far from a real surface's. So may the line-up, where the crystals hardly bond.", "The joined cell has rearranged, moving an atom of S in Bi₂In₄S₉ by 3.5 Å, and another search could end elsewhere.", "The comparison with measurements had no search of the whole zone, and took every spin–orbit shift from r²SCAN, so it doesn't test how the edges of Bi₂In₄S₉ are found here."]}, "run_times": ["structure search with the learned potential PET-MAD and D3 (108 atoms): 171 s on 16 vCPUs (AMD EPYC).", "r²SCAN+rVV10 potentials and edges of a bulk crystal in our DFT code (30 atoms): 28 s on 16 vCPUs (AMD EPYC).", "HSE06 band edges of a bulk crystal in our DFT code (30 atoms): 12 s on 60 vCPUs (AMD EPYC).", "r²SCAN+rVV10 relaxation of a slab in our DFT code, 3 runs (48 to 108 atoms): 71 to 775 s each on 16 vCPUs (AMD EPYC).", "r²SCAN+rVV10 single point of a slab in our DFT code, 3 runs (48 to 108 atoms): 62 to 222 s each on 16 vCPUs (AMD EPYC).", "HSE06 band edges of Bi₂In₄S₉, at listed points and over the zone, in our DFT code (30 atoms): 33 s on 16 vCPUs (AMD EPYC).", "HSE06 band edges of Bi₂In₄S₉ over the zone, without and with spin–orbit coupling, each started from r²SCAN, in our DFT code (30 atoms): 1,197 s on 16 vCPUs (Intel Xeon)."]}